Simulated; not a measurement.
{"series": "Reactions of Hf(N(CH3)2)3Cp, by its Hf–Cp, at models of a dielectric's sites", "what_changes": "the site", "about": "These values are gathered from the members' own records, and the series may have further members that aren't given here. A pair of members is compared in the methods that have both. The methods disagree on it if two put it in opposite orders, each by more than any stated margin, and it's otherwise too close to tell if one is within that margin. Signs are counted likewise. A percentage is null where the mean size is within the margin. Agreement between methods doesn't show that they're right.", "quantities": [{"quantity": "the reaction's enthalpy at 298 K, in kJ/mol", "methods_and_checks": ["Single points in def2-TZVPD in PySCF, on ωB97X-D3(BJ) structures (or in a few cases ωB97X-V's) that the learned potential OrbMol-v2 proposed, with harmonic thermal terms. Each is one reaction of free molecules in the gas, which was listed by rule, and the pair may react faster in another way. Against measurements on small molecules, ωB97M-V missed three of our five marks. Its reaction enthalpies are off by 7 kJ/mol on average (8%) in 27 cases with no transition metal, which passed, and by 20 (24%) in 14 with one, which missed. Its 16 rates of abstraction are off threefold on average, which passed. Its 12 other rates are off twentyfold, and their changes between like cases by 106%, which missed. The worst are its only two of transition metals: Ti(NMe2)4 with NH3 is ten million times too slow, for no known reason, and Fe(CO)4 with H2, which changes spin, 20,000 times too fast. Its 20 activation energies are off by 7 kJ/mol (42%), which missed. In that order CCSD(T), which lacks that Ti case, is off by 6%, 16%, elevenfold, eightfold and 21%. Four more cases have no calculated rate. Nearly all the rates are of silanes and germanes, and none is of Mo, W, Ru, Rh or Ir, nor of an exchange between centres, a silylation, an addition to an oxo or a transfer of O. The second reactant is a small molecule that stands for one site of a surface, and its other groups only cap the bonds that would go on into the solid. It's free in the gas, so it lacks the solid's stiffness, crowding and neighbouring sites, and a cap that bends round and binds can set a value or a trend. Each molecule is taken as a monomer, though some dimerise, as many of Al's do. No site's model was checked against a measurement on a surface. So a small difference between two sites may be chance."], "members": [{"member": "a carbosilane ring of two Si (a low-k SiOCH, as cyclo[CH2SiH2CH2SiH2]), at its Si–C: Hf(N(CH3)2)3Cp + cyclo[CH2SiH2CH2SiH2] → Hf(CH2SiH2CH2SiH2(cyclo[CHCHCHCHCH]))(N(CH3)2)3 (Cp is cyclopentadienyl, C5H5)", "ωB97M-V": 45.3, "PW6B95-D3(BJ)": 54.4, "PBE0-D3(BJ)": 37.6, "r²SCAN-D4": 41.1}, {"member": "a hydride on nitride (silicon nitride, as SiH(NH2)3), at its Si–H: Hf(N(CH3)2)3Cp + SiH(NH2)3 → HfH(N(CH3)2)3 + Si(NH2)3(cyclo[CHCHCHCHCH]) (Cp is cyclopentadienyl, C5H5)", "ωB97M-V": 150.9, "PW6B95-D3(BJ)": 160.0, "PBE0-D3(BJ)": 144.5, "r²SCAN-D4": 145.2}, {"member": "a lone silanol, in its smallest model (silica, as SiH3OH), at its H–OSiH3: Hf(N(CH3)2)3Cp + SiH3OH → Hf(N(CH3)2)3(OSiH3) + CpH (Cp is cyclopentadienyl, C5H5)", "ωB97M-V": -13.0, "PW6B95-D3(BJ)": -7.5, "PBE0-D3(BJ)": -14.8, "r²SCAN-D4": -20.7}, {"member": "a pair of neighbouring silanols (silica, as HOSiH2OSiH2OH), at its H–OSiH2OSiH2OH: Hf(N(CH3)2)3Cp + HOSiH2OSiH2OH → Hf(OSiH2OSiH2OH)(N(CH3)2)3 + CpH (Cp is cyclopentadienyl, C5H5)", "note": "In the product the new group has bent back and binds the metal again (Hf–O 2.46 Å, order 0.29), which lowers its enthalpy and entropy. A surface may not allow that, unless it's by a neighbouring group of the site itself. Its own record has other doubts.", "ωB97M-V": -39.5, "PW6B95-D3(BJ)": -31.0, "PBE0-D3(BJ)": -40.3, "r²SCAN-D4": -47.5}, {"member": "a phenolic hydroxyl (an oxidised carbon mask, or a resist, as C6H5OH), at its H–OC6H5: Hf(N(CH3)2)3Cp + C6H5OH → Hf(OC6H5)(N(CH3)2)3 + CpH (Cp is cyclopentadienyl, C5H5)", "ωB97M-V": 4.6, "PW6B95-D3(BJ)": 9.6, "PBE0-D3(BJ)": 1.9, "r²SCAN-D4": -3.0}, {"member": "a silanol on nitride (silicon nitride, as Si(OH)(NH2)3), at its H–OSi(NH2)3: Hf(N(CH3)2)3Cp + Si(OH)(NH2)3 → Hf(OSi(NH2)3)(N(CH3)2)3 + CpH (Cp is cyclopentadienyl, C5H5)", "note": "In the product the new group has bent back and binds the metal again (Hf–N 2.51 Å, order 0.29), which lowers its enthalpy and entropy. A surface may not allow that, unless it's by a neighbouring group of the site itself.", "ωB97M-V": -14.7, "PW6B95-D3(BJ)": -7.3, "PBE0-D3(BJ)": -11.9, "r²SCAN-D4": -15.3}, {"member": "a silazane ring of two Si (silicon nitride, as cyclo[NHSiH2NHSiH2]), at its H–cyclo[NSiH2NHSiH2]: Hf(N(CH3)2)3Cp + cyclo[NHSiH2NHSiH2] → Hf(cyclo[NSiH2NHSiH2])(N(CH3)2)3 + CpH (Cp is cyclopentadienyl, C5H5)", "note": "Its own record has doubts.", "ωB97M-V": 51.1, "PW6B95-D3(BJ)": 54.1, "PBE0-D3(BJ)": 44.7, "r²SCAN-D4": 44.7}, {"member": "a silazane ring of two Si (silicon nitride, as cyclo[NHSiH2NHSiH2]), at its Si–N: Hf(N(CH3)2)3Cp + cyclo[NHSiH2NHSiH2] → Hf(NHSiH2NHSiH2(cyclo[CHCHCHCHCH]))(N(CH3)2)3 (Cp is cyclopentadienyl, C5H5)", "note": "In the product the new group has bent back and binds the metal again (Hf–N 2.50 Å, order 0.26), which lowers its enthalpy and entropy. A surface may not allow that, unless it's by a neighbouring group of the site itself. Its own record has other doubts.", "ωB97M-V": -17.5, "PW6B95-D3(BJ)": -5.7, "PBE0-D3(BJ)": -24.8, "r²SCAN-D4": -20.4}, {"member": "a siloxane ring of two Si (silica, as cyclo[OSiH2OSiH2]), at its Si–O: Hf(N(CH3)2)3Cp + cyclo[OSiH2OSiH2] → Hf(OSiH2OSiH2(cyclo[CHCHCHCHCH]))(N(CH3)2)3 (Cp is cyclopentadienyl, C5H5)", "note": "Its own record has doubts.", "ωB97M-V": -70.7, "PW6B95-D3(BJ)": -62.2, "PBE0-D3(BJ)": -81.9, "r²SCAN-D4": -80.6}, {"member": "an amino group (silicon nitride, as Si(NH2)4), at its H–NHSi(NH2)3: Hf(N(CH3)2)3Cp + Si(NH2)4 → Hf(NHSi(NH2)3)(N(CH3)2)3 + CpH (Cp is cyclopentadienyl, C5H5)", "note": "In the product the new group has bent back and binds the metal again (Hf–N 2.48 Å, order 0.31), which lowers its enthalpy and entropy. A surface may not allow that, unless it's by a neighbouring group of the site itself.", "ωB97M-V": 38.8, "PW6B95-D3(BJ)": 44.6, "PBE0-D3(BJ)": 36.1, "r²SCAN-D4": 37.6}, {"member": "an amino group (silicon nitride, as Si(NH2)4), at its Si–NH2: Hf(N(CH3)2)3Cp + Si(NH2)4 → Hf(N(CH3)2)3(NH2) + Si(NH2)3(cyclo[CHCHCHCHCH]) (Cp is cyclopentadienyl, C5H5)", "ωB97M-V": 136.4, "PW6B95-D3(BJ)": 143.4, "PBE0-D3(BJ)": 127.1, "r²SCAN-D4": 127.7}, {"member": "an imide bridge (silicon nitride, as SiH3NHSiH3), at its H–N(SiH3)2: Hf(N(CH3)2)3Cp + SiH3NHSiH3 → Hf(N(SiH3)2)(N(CH3)2)3 + CpH (Cp is cyclopentadienyl, C5H5)", "ωB97M-V": 51.9, "PW6B95-D3(BJ)": 53.4, "PBE0-D3(BJ)": 45.5, "r²SCAN-D4": 45.9}], "agreement": {"margin": 4.0, "all methods": {"on_each_member's_sign": {"agree": 11, "disagree": 0, "too_close_to_tell": 1}, "on_each_pair's_order": {"agree": 59, "disagree": 0, "too_close_to_tell": 7}}, "PW6B95-D3(BJ) against ωB97M-V": {"on_each_member's_sign": {"agree": 12, "disagree": 0}, "on_each_pair's_order": {"agree": 60, "disagree": 0, "too_close_to_tell": 6}, "mean_difference": 6.85, "mean_absolute_difference_as_percent_of_the_mean_size": 13.0, "mean_absolute_difference_in_changes_between_members_as_percent_of_their_mean_size": 4.4}, "PBE0-D3(BJ) against ωB97M-V": {"on_each_member's_sign": {"agree": 11, "disagree": 0, "too_close_to_tell": 1}, "on_each_pair's_order": {"agree": 62, "disagree": 0, "too_close_to_tell": 4}, "mean_difference": -4.99, "mean_absolute_difference_as_percent_of_the_mean_size": 10.3, "mean_absolute_difference_in_changes_between_members_as_percent_of_their_mean_size": 6.1}, "r²SCAN-D4 against ωB97M-V": {"on_each_member's_sign": {"agree": 11, "disagree": 0, "too_close_to_tell": 1}, "on_each_pair's_order": {"agree": 60, "disagree": 0, "too_close_to_tell": 6}, "mean_difference": -5.74, "mean_absolute_difference_as_percent_of_the_mean_size": 10.9, "mean_absolute_difference_in_changes_between_members_as_percent_of_their_mean_size": 4.5}}}, {"quantity": "the enthalpy of the fastest path's highest saddle over the free reactants at 298 K, in kJ/mol", "methods_and_checks": ["Single points in def2-TZVPD in PySCF, on ωB97X-D3(BJ) structures (or in a few cases ωB97X-V's) that the learned potential OrbMol-v2 proposed, with harmonic thermal terms. Each is one reaction of free molecules in the gas, which was listed by rule, and the pair may react faster in another way. Against measurements on small molecules, ωB97M-V missed three of our five marks. Its reaction enthalpies are off by 7 kJ/mol on average (8%) in 27 cases with no transition metal, which passed, and by 20 (24%) in 14 with one, which missed. Its 16 rates of abstraction are off threefold on average, which passed. Its 12 other rates are off twentyfold, and their changes between like cases by 106%, which missed. The worst are its only two of transition metals: Ti(NMe2)4 with NH3 is ten million times too slow, for no known reason, and Fe(CO)4 with H2, which changes spin, 20,000 times too fast. Its 20 activation energies are off by 7 kJ/mol (42%), which missed. In that order CCSD(T), which lacks that Ti case, is off by 6%, 16%, elevenfold, eightfold and 21%. Four more cases have no calculated rate. Nearly all the rates are of silanes and germanes, and none is of Mo, W, Ru, Rh or Ir, nor of an exchange between centres, a silylation, an addition to an oxo or a transfer of O. The second reactant is a small molecule that stands for one site of a surface, and its other groups only cap the bonds that would go on into the solid. It's free in the gas, so it lacks the solid's stiffness, crowding and neighbouring sites, and a cap that bends round and binds can set a value or a trend. Each molecule is taken as a monomer, though some dimerise, as many of Al's do. No site's model was checked against a measurement on a surface. So a small difference between two sites may be chance."], "members": [{"member": "a carbosilane ring of two Si (a low-k SiOCH, as cyclo[CH2SiH2CH2SiH2]), at its Si–C: Hf(N(CH3)2)3Cp + cyclo[CH2SiH2CH2SiH2] → Hf(CH2SiH2CH2SiH2(cyclo[CHCHCHCHCH]))(N(CH3)2)3 (Cp is cyclopentadienyl, C5H5)", "note": "The highest saddle is also held by another of the model's groups (Hf–H 2.25 Å, order 0.19). Unless that is a neighbouring group of the site itself, a surface may not offer it, so the saddle may lie too low.", "ωB97M-V": 194.1, "PW6B95-D3(BJ)": 178.0, "PBE0-D3(BJ)": 180.6, "r²SCAN-D4": 184.6}, {"member": "a hydride on nitride (silicon nitride, as SiH(NH2)3), at its Si–H: Hf(N(CH3)2)3Cp + SiH(NH2)3 → HfH(N(CH3)2)3 + Si(NH2)3(cyclo[CHCHCHCHCH]) (Cp is cyclopentadienyl, C5H5)", "note": "The highest saddle is also held by another of the model's groups (Hf–N 2.35 Å, order 0.46). Unless that is a neighbouring group of the site itself, a surface may not offer it, so the saddle may lie too low.", "ωB97M-V": 125.4, "PW6B95-D3(BJ)": 117.8, "PBE0-D3(BJ)": 113.7, "r²SCAN-D4": 116.1}, {"member": "a lone silanol, in its smallest model (silica, as SiH3OH), at its H–OSiH3: Hf(N(CH3)2)3Cp + SiH3OH → Hf(N(CH3)2)3(OSiH3) + CpH (Cp is cyclopentadienyl, C5H5)", "ωB97M-V": 45.9, "PW6B95-D3(BJ)": 49.4, "PBE0-D3(BJ)": 36.9, "r²SCAN-D4": 25.8}, {"member": "a pair of neighbouring silanols (silica, as HOSiH2OSiH2OH), at its H–OSiH2OSiH2OH, by way of its other OH: Hf(N(CH3)2)3Cp + HOSiH2OSiH2OH → Hf(OSiH2OSiH2OH)(N(CH3)2)3 + CpH (Cp is cyclopentadienyl, C5H5)", "note": "Only paths on which the neighbouring OH passes the proton on were sought here, and the direct one may be lower. Its own record has other doubts.", "ωB97M-V": 80.5, "PW6B95-D3(BJ)": 82.8, "PBE0-D3(BJ)": 65.6, "r²SCAN-D4": 52.1}, {"member": "a pair of neighbouring silanols (silica, as HOSiH2OSiH2OH), at its H–OSiH2OSiH2OH: Hf(N(CH3)2)3Cp + HOSiH2OSiH2OH → Hf(OSiH2OSiH2OH)(N(CH3)2)3 + CpH (Cp is cyclopentadienyl, C5H5)", "note": "The proton passes straight from the first OH. The highest saddle is also held by another of the model's groups (Hf–O 2.41 Å, order 0.30). Unless that is a neighbouring group of the site itself, a surface may not offer it, so the saddle may lie too low. Its own record has other doubts.", "ωB97M-V": 10.3, "PW6B95-D3(BJ)": 14.4, "PBE0-D3(BJ)": 8.3, "r²SCAN-D4": -2.5}, {"member": "a phenolic hydroxyl (an oxidised carbon mask, or a resist, as C6H5OH), at its H–OC6H5: Hf(N(CH3)2)3Cp + C6H5OH → Hf(OC6H5)(N(CH3)2)3 + CpH (Cp is cyclopentadienyl, C5H5)", "ωB97M-V": 47.0, "PW6B95-D3(BJ)": 51.9, "PBE0-D3(BJ)": 40.9, "r²SCAN-D4": 27.7}, {"member": "a silanol on nitride (silicon nitride, as Si(OH)(NH2)3), at its H–OSi(NH2)3: Hf(N(CH3)2)3Cp + Si(OH)(NH2)3 → Hf(OSi(NH2)3)(N(CH3)2)3 + CpH (Cp is cyclopentadienyl, C5H5)", "note": "The highest saddle is also held by another of the model's groups (Hf–N 2.49 Å, order 0.37). Unless that is a neighbouring group of the site itself, a surface may not offer it, so the saddle may lie too low.", "ωB97M-V": 18.4, "PW6B95-D3(BJ)": 18.6, "PBE0-D3(BJ)": 10.7, "r²SCAN-D4": 3.5}, {"member": "a silazane ring of two Si (silicon nitride, as cyclo[NHSiH2NHSiH2]), at its H–cyclo[NSiH2NHSiH2]: Hf(N(CH3)2)3Cp + cyclo[NHSiH2NHSiH2] → Hf(cyclo[NSiH2NHSiH2])(N(CH3)2)3 + CpH (Cp is cyclopentadienyl, C5H5)", "note": "Its own record has doubts.", "ωB97M-V": 102.5, "PW6B95-D3(BJ)": 97.5, "PBE0-D3(BJ)": 81.6, "r²SCAN-D4": 80.1}, {"member": "a silazane ring of two Si (silicon nitride, as cyclo[NHSiH2NHSiH2]), at its Si–N: Hf(N(CH3)2)3Cp + cyclo[NHSiH2NHSiH2] → Hf(NHSiH2NHSiH2(cyclo[CHCHCHCHCH]))(N(CH3)2)3 (Cp is cyclopentadienyl, C5H5)", "note": "The highest saddle is also held by another of the model's groups (Hf–H 2.32 Å, order 0.20). Unless that is a neighbouring group of the site itself, a surface may not offer it, so the saddle may lie too low. Its own record has other doubts.", "ωB97M-V": 66.2, "PW6B95-D3(BJ)": 54.0, "PBE0-D3(BJ)": 47.9, "r²SCAN-D4": 53.4}, {"member": "an amino group (silicon nitride, as Si(NH2)4), at its H–NHSi(NH2)3: Hf(N(CH3)2)3Cp + Si(NH2)4 → Hf(NHSi(NH2)3)(N(CH3)2)3 + CpH (Cp is cyclopentadienyl, C5H5)", "note": "The highest saddle is also held by another of the model's groups (Hf–N 2.41 Å, order 0.42). Unless that is a neighbouring group of the site itself, a surface may not offer it, so the saddle may lie too low.", "ωB97M-V": 70.3, "PW6B95-D3(BJ)": 68.0, "PBE0-D3(BJ)": 56.5, "r²SCAN-D4": 53.7}, {"member": "an amino group (silicon nitride, as Si(NH2)4), at its Si–NH2: Hf(N(CH3)2)3Cp + Si(NH2)4 → Hf(N(CH3)2)3(NH2) + Si(NH2)3(cyclo[CHCHCHCHCH]) (Cp is cyclopentadienyl, C5H5)", "note": "The highest saddle is also held by another of the model's groups (Hf–N 2.38 Å, order 0.47). Unless that is a neighbouring group of the site itself, a surface may not offer it, so the saddle may lie too low.", "ωB97M-V": 78.2, "PW6B95-D3(BJ)": 72.4, "PBE0-D3(BJ)": 69.6, "r²SCAN-D4": 72.6}, {"member": "an imide bridge (silicon nitride, as SiH3NHSiH3), at its H–N(SiH3)2: Hf(N(CH3)2)3Cp + SiH3NHSiH3 → Hf(N(SiH3)2)(N(CH3)2)3 + CpH (Cp is cyclopentadienyl, C5H5)", "ωB97M-V": 100.1, "PW6B95-D3(BJ)": 92.2, "PBE0-D3(BJ)": 84.0, "r²SCAN-D4": 81.2}], "agreement": {"margin": 4.0, "all methods": {"on_each_member's_sign": {"agree": 10, "disagree": 0, "too_close_to_tell": 2}, "on_each_pair's_order": {"agree": 58, "disagree": 1, "too_close_to_tell": 7}}, "PW6B95-D3(BJ) against ωB97M-V": {"on_each_member's_sign": {"agree": 12, "disagree": 0}, "on_each_pair's_order": {"agree": 62, "disagree": 0, "too_close_to_tell": 4}, "mean_difference": -3.49, "mean_absolute_difference_as_percent_of_the_mean_size": 7.7, "mean_absolute_difference_in_changes_between_members_as_percent_of_their_mean_size": 14.3}, "PBE0-D3(BJ) against ωB97M-V": {"on_each_member's_sign": {"agree": 12, "disagree": 0}, "on_each_pair's_order": {"agree": 62, "disagree": 0, "too_close_to_tell": 4}, "mean_difference": -11.9, "mean_absolute_difference_as_percent_of_the_mean_size": 15.2, "mean_absolute_difference_in_changes_between_members_as_percent_of_their_mean_size": 11.5}, "r²SCAN-D4 against ωB97M-V": {"on_each_member's_sign": {"agree": 10, "disagree": 0, "too_close_to_tell": 2}, "on_each_pair's_order": {"agree": 60, "disagree": 0, "too_close_to_tell": 6}, "mean_difference": -15.9, "mean_absolute_difference_as_percent_of_the_mean_size": 20.3, "mean_absolute_difference_in_changes_between_members_as_percent_of_their_mean_size": 13.4}}}]}